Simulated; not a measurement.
{"material": "Pm-3m YAg(110) on F-43m InSb(110)", "family": "metals on semiconductors and insulators", "design": {"substrate": "InSb", "film": "YAg", "fit": 1}, "method": "One abrupt interface between two stoichiometric slabs in vacuum, at 0 K, with the film strained to the substrate. Indices are on the axes of each space group's standard setting. Each crystal was relaxed beforehand in r²SCAN+rVV10 in VASP. The learned potential PET-MAD ranked its faces and endings, and with D3 chose the arrangement, and but for magnetic metals and some other magnets set the film's thinning and inner displacements and each slab's far face, which DFT holds as they are. r²SCAN+rVV10 in our DFT code (PAW, 480 eV, dipole correction) relaxed up to 6 Å on each side of the interface, and the same atoms of each slab alone, for up to three pairs of endings. The values are those of the pair with the highest work of separation less the cost of its two cuts, which is the potential's less what the bare slabs gain in DFT. Band edges are those of the unstrained bulk crystals in HSE06, plus any spin–orbit shift from r²SCAN in VASP, lined up by the atoms' potentials in each slab's middle, and followed to the interface along any field there.", "check_against_measurements": {"summary": "The barriers were compared with published measurements on 249 pairs, whatever face was measured and with a pair's two barriers related by its measured gap, and were 0.45 eV off for electrons and 0.53 for holes (root mean square), with the largest misses on wide gaps. Their differences between two substrates under one metal beat predicting none, though for electrons only narrowly without the gaps of over 5 eV, but those between two metals on one substrate didn't: they were 0.44 eV off against 0.38, though 70% of those measured at 0.2 eV or more had the right sign. The works were compared with those of 62 pairs, mostly from liquid drops on ceramics or glass and then raised by 28% (the median by which the solid metals' calculated surface energies exceed their liquids' measured surface tensions), and were 0.76 J/m² too high on average, most of all on nitrides, SiC and diamond, and their differences were worse than predicting none (1.04 against 0.54 J/m²). The dipole is unchecked. Where two metals' barriers were calculated to differ by 0.65 eV or more, the measured difference was typically a third of that, so a ranking of metals is the calculation's, and may not hold in real contacts. The 25 electron barriers that were calculated at 0.6 eV or less, with 1.5 eV or more for holes, were 0.5 eV too low on average. About a fifth of the library was added after this comparison: most of its magnets, ordered alloys and semimetals, every crystal of over 24 atoms, and those with Pr, Nd or a noble gas. Eleven electron barriers with those metals, seven of them Cr's, were then 0.77 eV off, or 0.43 without Cr on BN, which was 2.2 eV too low. Three more were stopped unfinished.", "properties": {"electron barrier": {"bar": "missed, with an error in a change of substrate of 0.63 eV, against a bar of 0.40 and 1.31 for predicting no change", "least_change_taken_as_resolved": "0.65 eV"}, "hole barrier": {"bar": "missed, with an error in a change of substrate of 0.80 eV, against a bar of 0.40 and 1.71 for predicting no change", "least_change_taken_as_resolved": "0.8 eV"}}, "failed": {"a barrier's change between two metals on one substrate": "an error of 0.44 eV, against a bar of 0.40 and 0.38 for predicting no change", "work of separation": "an error in a change of 1.04 J/m², against a bar of 0.45 and 0.54 for predicting no change"}}, "known_limit": "Against measurements of liquid metals on crystals with a gap, this method's works of separation did worse than predicting no change. They are those of ideal, clean faces, and can be many times the measured ones, above all on diamond, SiC and nitrides. Our DFT code often warns that a k-mesh, which is shifted off Γ, lacks the crystal's symmetry. For 107 bulk crystals with that warning, the HSE06 gaps were within 0.1 eV of VASP's. Its effect on the slabs is untested.", "warnings": ["Nothing tests how far the two crystals would react in time, or whether this interface could be grown. Other faces, endings or oxygen contents can give very different values."], "caution": "Some of these results are doubtful; see the notes after them.", "substrate": {"formula": "InSb", "space_group": "F-43m", "lattice_lengths_A": [6.528, 6.528, 6.528], "face": "(110)", "cells_in_the_ending": 1, "outer_planes_before_relaxing": "InSb, InSb at 2.3 Å", "on_the_relaxed_bare_face": "each element's outermost atom lies at a depth of 0.0 Å for Sb and 0.8 Å for In", "hse06_gap_eV": 0.09, "r2scan_rvv10_gap_without_spin_orbit_coupling_eV": 0.09, "spin_orbit_coupling_included": true, "bare_ionisation_energy_eV": 4.59, "bare_electron_affinity_eV": 4.5}, "film": {"formula": "YAg", "space_group": "Pm-3m", "lattice_lengths_A": [3.61, 3.61, 3.61], "face": "(110)", "cells_in_the_ending": 1, "outer_planes_before_relaxing": "YAg, YAg at 2.6 Å", "on_the_relaxed_bare_face": "each element's outermost atom lies at a depth of 0.0 Å for Y and 0.2 Å for Ag", "note": "The lattice lengths are the unstrained crystal's, and the bare levels the strained film's.", "bare_work_function_eV": 3.36}, "fit": "3 cells of YAg(110) on 2 of InSb(110), with [1-11] along [001], in 60.3 Å² and 70 atoms; the film is strained by +4.4% and +4.4% in the plane and −3.7% along its normal", "values": {"electron_barrier_eV": -0.22, "hole_barrier_eV": 0.31, "work_of_separation_J_per_m2": 1.62, "shortest_distance_across_A": 2.79, "interface_dipole_eV": -0.93}, "standard_errors": {"electron_barrier_eV": 0.22, "hole_barrier_eV": 0.22, "interface_dipole_eV": 0.22}, "definitions": {"electron_barrier_eV": "The substrate's conduction edge less the Fermi level.", "hole_barrier_eV": "The Fermi level less the substrate's valence edge.", "work_of_separation_J_per_m2": "The energy to part the interface into two relaxed slabs, with the film still strained.", "shortest_distance_across_A": "The shortest distance between an atom of the substrate and one of the film.", "interface_dipole_eV": "How far joining raises the film's levels against the substrate's, from where a common vacuum level puts them.", "standard_errors": "Rough allowances for tied endings, a field in a slab, charge in r²SCAN's bands or a semimetal's gap on the k-mesh. They aren't statistical, and leave out the method's own error."}, "search": ["the learned potential PET-MAD, with D3's dispersion, relaxed 32 placings, and has a work of separation of 1.64 J/m² for this one", "InSb ends, before relaxing and in one cell of its face, in InSb, InSb at 2.3 Å", "YAg ends, before relaxing and in one cell of its face, in YAg, YAg at 2.6 Å"], "other_endings": [], "bonding": "shortest distance across 2.79 Å (Ag–In, the film's atom first); contacts within 1.17 times their covalent radii and 0.7 Å of both atoms' shortest: Ag–In 3.3 per nm² at 2.79–2.91 Å, Ag–Sb 3.3 per nm² at 2.83–3.10 Å, Y–Sb 6.6 per nm² at 3.12–3.37 Å, Y–In 5.0 per nm² at 3.14–3.41 Å", "structure": {"cell_A": [[0.0, 6.528, 0.0], [-9.231, 0.0, 0.0], [0.0, 0.0, 48.0]], "symbols": "In Sb In Sb In Sb In Sb In Sb In Sb In Sb In Sb In Sb In Sb In Sb In Sb In Sb In Sb In Sb In Sb In Sb In Sb In Sb In Sb Y Ag Y Ag Y Ag Y Ag Y Ag Y Ag Y Ag Y Ag Y Ag Y Ag Y Ag Y Ag Y Ag Y Ag Y Ag", "substrate_atoms": 40, "positions_from_the_learned_potential_A": [[-2.31, 3.73, 8.19], [-4.62, 5.1, 7.37], [-4.61, 6.47, 9.87], [-2.3, 1.58, 9.96], [-2.31, 3.26, 12.24], [-4.62, 4.9, 12.24], [-4.62, 0.0, 14.55], [-2.31, 1.63, 14.55], [-2.31, 3.26, 16.85], [-4.62, 4.9, 16.85], [-4.62, 0.0, 19.16], [-2.31, 1.63, 19.16], [-2.31, 3.26, 21.47], [-4.62, 4.9, 21.47], [-4.62, 0.0, 23.78], [-2.31, 1.63, 23.78], [-2.32, 3.31, 26.01], [-4.63, 4.91, 26.09], [-4.51, 6.42, 28.47], [-2.3, 1.81, 28.42], [-6.93, 3.73, 8.19], [-9.23, 5.1, 7.37], [-9.22, 6.47, 9.87], [-6.92, 1.58, 9.96], [-6.92, 3.26, 12.24], [0.0, 4.9, 12.24], [0.0, 0.0, 14.55], [-6.92, 1.63, 14.55], [-6.92, 3.26, 16.85], [0.0, 4.9, 16.85], [0.0, 0.0, 19.16], [-6.92, 1.63, 19.16], [-6.92, 3.26, 21.47], [0.0, 4.9, 21.47], [0.0, 0.0, 23.78], [-6.92, 1.63, 23.78], [-6.92, 3.23, 26.11], [-9.22, 4.88, 26.07], [-0.15, 6.22, 28.52], [-6.95, 1.7, 28.57], [-3.42, 3.97, 40.63], [-3.43, 0.7, 40.51], [-1.89, 6.14, 38.21], [-4.97, 5.05, 38.3], [-3.43, 3.97, 35.77], [-3.43, 0.7, 35.77], [-1.89, 6.15, 33.35], [-4.89, 4.94, 33.11], [-3.45, 3.92, 30.57], [-3.44, 0.6, 31.04], [-6.5, 6.14, 40.63], [-6.5, 2.88, 40.51], [-4.96, 1.79, 38.21], [-8.05, 0.7, 38.3], [-6.5, 6.14, 35.77], [-6.5, 2.88, 35.77], [-4.95, 1.78, 33.34], [-8.05, 0.73, 33.2], [-6.62, 6.08, 30.79], [-6.45, 2.96, 31.06], [-0.35, 1.79, 40.63], [-0.35, 5.06, 40.51], [-8.04, 3.96, 38.21], [-1.89, 2.87, 38.3], [-0.35, 1.79, 35.77], [-0.35, 5.05, 35.77], [-8.04, 3.97, 33.39], [-1.98, 2.96, 33.09], [-0.23, 1.95, 30.74], [-0.37, 5.09, 31.07]], "relaxed_positions_A": [[-2.31, 3.73, 8.19], [-4.62, 5.1, 7.37], [-4.61, 6.47, 9.87], [-2.3, 1.58, 9.96], [-2.31, 3.26, 12.24], [-4.62, 4.9, 12.24], [-4.62, 0.0, 14.55], [-2.31, 1.63, 14.55], [-2.31, 3.26, 16.85], [-4.62, 4.9, 16.85], [-4.62, 0.0, 19.16], [-2.31, 1.63, 19.16], [-2.31, 3.26, 21.47], [-4.62, 4.9, 21.47], [-4.62, 0.0, 23.78], [-2.31, 1.63, 23.78], [-2.31, 3.31, 26.03], [-4.63, 4.92, 26.08], [-4.53, 6.41, 28.5], [-2.31, 1.8, 28.42], [-6.93, 3.73, 8.19], [-9.23, 5.1, 7.37], [-9.22, 6.47, 9.87], [-6.92, 1.58, 9.96], [-6.92, 3.26, 12.24], [0.0, 4.9, 12.24], [0.0, 0.0, 14.55], [-6.92, 1.63, 14.55], [-6.92, 3.26, 16.85], [0.0, 4.9, 16.85], [0.0, 0.0, 19.16], [-6.92, 1.63, 19.16], [-6.92, 3.26, 21.47], [0.0, 4.9, 21.47], [0.0, 0.0, 23.78], [-6.92, 1.63, 23.78], [-6.91, 3.22, 26.13], [-9.21, 4.89, 26.08], [-0.13, 6.21, 28.55], [-6.94, 1.72, 28.57], [-3.42, 3.97, 40.63], [-3.42, 0.71, 40.51], [-1.88, 6.14, 38.21], [-4.97, 5.05, 38.29], [-3.42, 3.97, 35.77], [-3.42, 0.71, 35.77], [-1.89, 6.13, 33.37], [-4.91, 4.94, 33.15], [-3.46, 3.93, 30.59], [-3.39, 0.62, 31.07], [-6.5, 6.15, 40.63], [-6.5, 2.88, 40.51], [-4.96, 1.79, 38.21], [-8.04, 0.7, 38.29], [-6.5, 6.15, 35.77], [-6.5, 2.88, 35.77], [-4.96, 1.79, 33.35], [-8.07, 0.72, 33.23], [-6.62, 6.08, 30.82], [-6.47, 2.97, 31.06], [-0.34, 1.8, 40.63], [-0.35, 5.06, 40.51], [-8.04, 3.96, 38.21], [-1.89, 2.88, 38.29], [-0.34, 1.79, 35.77], [-0.34, 5.06, 35.77], [-8.04, 3.97, 33.4], [-1.96, 2.98, 33.12], [-0.26, 1.95, 30.77], [-0.38, 5.07, 31.08]], "largest_force_eV_per_A": 0.036}, "notes_on_the_results": {"warnings": ["r²SCAN inverts InSb's bands, at least with spin–orbit coupling, so its shifts are those of its p and s levels at Γ, which were told apart once beforehand. Its edges are less sure for that.", "The Fermi level has reached r²SCAN's own conduction band, whose carriers hold it back, so the barriers are less sure. The edges are read just behind the relaxed atoms.", "A negative barrier's size isn't reliable, since the edges were corrected after the charge had settled, and the k-mesh misses the band's extremum. It means that there is little or no barrier, and that the other is about the gap."]}, "run_times": ["structure search with the learned potential PET-MAD and D3 (70 atoms): 145 s on 16 vCPUs (AMD EPYC).", "r²SCAN+rVV10 potentials and edges of a bulk crystal in our DFT code (2 atoms): 5 s on 16 vCPUs (AMD EPYC).", "HSE06 band edges of a bulk crystal in our DFT code (2 atoms): 6 s on 16 vCPUs (AMD EPYC).", "r²SCAN+rVV10 relaxation of a slab in our DFT code, 2 runs (40 to 70 atoms): 64 to 202 s each on 16 vCPUs (Intel Xeon).", "r²SCAN+rVV10 single point of a slab in our DFT code, 2 runs (40 to 70 atoms): 154 to 167 s each on 16 vCPUs (Intel Xeon).", "r²SCAN+rVV10 relaxation of a slab in our DFT code (30 atoms): 149 s on 16 vCPUs (Intel Xeon).", "r²SCAN+rVV10 single point of a slab in our DFT code (30 atoms): 147 s on 16 vCPUs (Intel Xeon)."]}